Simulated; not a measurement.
{"series": "Single impacts of H on bare monoclinic HfO₂(-111), along the normal, aimed at point 1 of an evenly scattered sequence", "what_changes": "the impact's energy", "about": "These values are gathered from the members' own records, and the series may have further members that aren't given here. A pair of members is compared in the methods that have both. The methods disagree on it if two put it in opposite orders, each by more than any stated margin, and it's otherwise too close to tell if one is within that margin. Signs are counted likewise. A percentage is null where the mean size is within the margin. Agreement between methods doesn't show that they're right.", "quantities": [{"quantity": "the greatest kinetic energy of any of the slab's atoms, in eV", "methods_and_checks": ["Each value is from one trajectory of a neutral atom into a slab at rest, by Born–Oppenheimer dynamics in VASP in the functional that is named. It hasn't been checked against measurements."], "members": [{"member": "5 eV", "note": "Its own record lists a doubt.", "r²SCAN": 0.3}, {"member": "25 eV", "note": "Its own record lists a doubt.", "r²SCAN": 0.84}]}, {"quantity": "the potential energy at the step with the greatest force on the projectile, in eV", "methods_and_checks": ["Single points in VASP on structures from one r²SCAN trajectory for each member, counted from the slab at rest and the projectile far away. All the methods share those structures, and what an impact leaves is partly chance, so their agreement doesn't make a jump between members a trend. No such energy has been checked against a measurement."], "members": [{"member": "5 eV", "note": "Its own record lists a doubt.", "r²SCAN": 4.12, "r²SCAN+rVV10": 4.07, "PBEsol": 3.73, "RPBE": 4.31}, {"member": "25 eV", "note": "Its own record lists a doubt.", "r²SCAN": 8.74, "r²SCAN+rVV10": 8.69, "PBEsol": 8.47, "RPBE": 8.99}], "agreement": {"margin": 0.2, "all methods": {"on_each_member's_sign": {"agree": 2, "disagree": 0}, "on_each_pair's_order": {"agree": 1, "disagree": 0}}, "r²SCAN+rVV10 against r²SCAN": {"on_each_member's_sign": {"agree": 2, "disagree": 0}, "on_each_pair's_order": {"agree": 1, "disagree": 0}, "mean_difference": -0.05, "mean_absolute_difference_as_percent_of_the_mean_size": 0.8, "mean_absolute_difference_in_changes_between_members_as_percent_of_their_mean_size": 0.0}, "PBEsol against r²SCAN": {"on_each_member's_sign": {"agree": 2, "disagree": 0}, "on_each_pair's_order": {"agree": 1, "disagree": 0}, "mean_difference": -0.33, "mean_absolute_difference_as_percent_of_the_mean_size": 5.1, "mean_absolute_difference_in_changes_between_members_as_percent_of_their_mean_size": 2.6}, "RPBE against r²SCAN": {"on_each_member's_sign": {"agree": 2, "disagree": 0}, "on_each_pair's_order": {"agree": 1, "disagree": 0}, "mean_difference": 0.22, "mean_absolute_difference_as_percent_of_the_mean_size": 3.4, "mean_absolute_difference_in_changes_between_members_as_percent_of_their_mean_size": 1.3}}}]}